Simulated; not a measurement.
{"property": "segregation of a dopant, solute or vacancy to a planar fault", "host": "GaP", "host_structure": "zinc-blende", "fault": "intrinsic stacking fault on (1 1 1)", "guest": "Mn on a site of Ga, at a charge of −1", "series": ["Guests on sites of Ga at the intrinsic stacking fault on (1 1 1) in zinc-blende GaP"], "definition": "A segregation energy is that of the cell with the guest at a site, less that with it at the reference, 12.2 Å from the fault's middle. A negative one means that the fault binds the guest. The cell has a uniform background of opposite charge, and no free carriers. The record is for this charge alone, which needn't be the stable one. The fault is polar: in r²SCAN an electron's potential energy steps by −0.003 eV across it, as the height rises towards the cation face. So a negative guest lies 0.003 eV higher anywhere below the fault, until free carriers screen the step. Its energies are shifted to count from the crystal on the other side, with the repeated cell's own field taken out. Every method takes r²SCAN's step, so they agree more than they otherwise would. ", "method": "r²SCAN in VASP 6.6.1, with plane waves and PAW, in a fixed periodic cell of 192 sites, in which the faults lie 25 Å apart and the guest 13.4 Å from its images. The learned potential PET-MAD, which knows no charge, relaxed 24 starts, with the guest or its neighbours pushed off each site. r²SCAN relaxed every atom, from each ideal site, shaken and without symmetry. It took the PAW files P, Ga and Mn_pv, and our own optimiser moved the atoms. Any Bader charges are critic2's, on VASP's grid, and any moments are within the PAW spheres. The plane waves had a cutoff of 350 eV, with Gaussian smearing of 0.01 eV, and energies are taken to zero width. The k-mesh was 2×2×1, shifted off Γ. Each final structure was run with and without spin, unless it had closed shells and a gap of over 0.4 eV, and the lower state kept. HSE06 and PBEsol repeated the main sites as single points on r²SCAN's structures, at 350 and 350 eV. The structures were scaled by 1.001 for PBEsol, which brings the pure host to that functional's own volume. HSE06 began from r²SCAN's spin, at the one k-point (¼, ¼, ¼) and with a coarser grid for the orbitals, and its energies add r²SCAN's change from those to its own mesh and grid. There is no spin–orbit coupling, and no vibration or temperature. Neighbours are listed out to 2.89 Å, or to 1.22 times the nearest one's distance if that is more. The clean fault's and the perfect crystal's values are from smaller cells, with their own meshes and cutoffs. VASP's warning BRMIX is harmless where it comes from starting a charged cell with neutral atoms' densities.", "known_errors": "No segregation energy has been checked against a measurement. Wider or longer cells moved ten guests' energies by 0.003 eV (3%) on average, and at most by 0.019. A search with about three times the starts, and harder shakes, changed one of 32 cases drawn at random by over 0.01 eV: an interstitial H, by 0.08. None of those guests had a lone pair. Any checks and tests that are quoted were made in another program, our DFT code, on like cells. On 33 cases in semiconductors, the two programs' segregation energies differed on average by 0.005 eV (2%) in r²SCAN and 0.004 (2%) in HSE06, and at most by 0.04 of 1.5 eV.", "segregation_energy_on_the_site_nearest_the_fault's_middle_eV": {"r2SCAN": -0.026, "HSE06": -0.034, "PBEsol": -0.012}, "agreement": "The methods agree on the sign. They span 0.022, or 92% of their mean size.", "sites": [{"height_ang": 0.4, "segregation_energy_eV": {"r2SCAN": -0.026, "HSE06": -0.034, "PBEsol": -0.012}, "r2SCAN": {"without_the_guest": {"stacking": "hexagonal", "neighbours_ang": "3 P at 2.369, 1 P at 2.377"}, "neighbours_ang": "4 P at 2.407", "move_off_the_site_ang": 0.01, "bader_charge_e": 1.0, "moment_muB": 4.15, "gap_on_a_mesh_that_misses_the_band_edges_eV": 1.65}}, {"height_ang": -2.78, "segregation_energy_eV": {"r2SCAN": -0.022, "HSE06": -0.026, "PBEsol": -0.016}, "r2SCAN": {"without_the_guest": {"stacking": "hexagonal", "neighbours_ang": "3 P at 2.369, 1 P at 2.377"}, "neighbours_ang": "4 P at 2.402", "move_off_the_site_ang": 0.01, "bader_charge_e": 1.0, "moment_muB": 4.14, "gap_on_a_mesh_that_misses_the_band_edges_eV": 1.65}}, {"height_ang": 3.57, "segregation_energy_eV": {"r2SCAN": 0.0}, "r2SCAN": {"without_the_guest": {"stacking": "cubic", "neighbours_ang": "4 P at 2.368"}, "neighbours_ang": "2 P at 2.401, 2 P at 2.406", "move_off_the_site_ang": 0.01, "bader_charge_e": 1.0, "moment_muB": 4.15, "gap_on_a_mesh_that_misses_the_band_edges_eV": 1.64}}, {"height_ang": -5.94, "segregation_energy_eV": {"r2SCAN": 0.004}, "r2SCAN": {"without_the_guest": {"stacking": "cubic", "neighbours_ang": "4 P at 2.367"}, "neighbours_ang": "1 P at 2.393, 3 P at 2.400", "move_off_the_site_ang": 0.01, "bader_charge_e": 1.0, "moment_muB": 4.14, "gap_on_a_mesh_that_misses_the_band_edges_eV": 1.64}}, {"height_ang": 9.88, "segregation_energy_eV": {"r2SCAN": -0.001}, "r2SCAN": {"without_the_guest": {"stacking": "cubic", "neighbours_ang": "4 P at 2.367"}, "neighbours_ang": "3 P at 2.398, 1 P at 2.402", "move_off_the_site_ang": 0.0, "bader_charge_e": 1.0, "moment_muB": 4.14, "gap_on_a_mesh_that_misses_the_band_edges_eV": 1.63}}, {"height_ang": -12.25, "role": "the reference", "stands_at_eV": 0.003, "r2SCAN": {"without_the_guest": {"stacking": "cubic", "neighbours_ang": "4 P at 2.367"}, "neighbours_ang": "3 P at 2.397, 1 P at 2.403", "move_off_the_site_ang": 0.01, "bader_charge_e": 1.0, "moment_muB": 4.14, "gap_on_a_mesh_that_misses_the_band_edges_eV": 1.61}}], "clean_fault_r2SCAN": {"energy_mJ_per_m2": 45.1, "expansion_along_the_normal_ang": 0.031, "volume_for_each_site_ang3": 20.44}, "perfect_crystal_r2SCAN": {"space_group": "F-43m (216)", "unstrained_cell_to_which_the_indices_refer": {"a_ang": 5.466, "b_ang": 5.466, "c_ang": 5.466, "alpha": 90.0, "beta": 90.0, "gamma": 90.0}, "bulk_modulus_at_fixed_shape_and_sites_GPa": 91, "unstrained_gap_on_its_own_denser_mesh_eV": 1.9}, "structures_r2SCAN": {"about": "The atoms are those nearest the guest, in Å from it, with z along the fault's normal.", "cell_ang": [[11.596, -6.695, 0.0], [0.0, 13.39, 0.0], [0.0, 0.0, 25.28]], "at_a_height_of_0.4_ang": ["Mn 0.000 0.000 0.000", "P 1.960 -1.134 -0.810", "P -1.966 -1.130 -0.808", "P -0.006 2.267 -0.809", "P -0.005 0.002 2.409", "Ga 3.858 -0.022 -0.016", "Ga 1.946 -3.333 -0.016", "Ga 1.905 3.358 -0.017", "Ga -1.957 -3.332 -0.017", "Ga -1.917 3.358 -0.017", "Ga 1.908 -1.103 3.179", "Ga -3.867 -0.022 -0.017", "Ga -0.006 2.212 3.178", "Ga 1.941 -1.123 -3.156", "Ga -1.919 -1.102 3.178", "Ga -0.006 2.250 -3.155", "Ga -1.953 -1.123 -3.155", "P -0.006 0.002 -3.948"], "at_the_reference": ["Mn 0.000 0.000 0.000", "P 0.001 -2.259 -0.795", "P -1.957 1.136 -0.793", "P 1.958 1.136 -0.793", "P 0.001 0.007 2.403", "Ga 0.002 -2.246 -3.132", "Ga -1.911 -3.350 -0.011", "Ga -1.948 1.132 -3.130", "Ga 1.913 -3.351 -0.011", "Ga 1.952 1.132 -3.130", "Ga -1.913 -1.098 3.169", "Ga -3.861 0.030 -0.012", "Ga 1.914 -1.098 3.169", "Ga 3.863 0.029 -0.011", "Ga 1.951 3.339 -0.011", "Ga 0.000 2.216 3.169", "Ga -1.950 3.339 -0.011"]}, "run_times": ["r²SCAN relaxation of the perfect crystal, in VASP (2 atoms): 101 s on 16 vCPUs (AMD EPYC).", "r²SCAN relaxation of a fault, with single points of it and of the perfect crystal, in VASP, 2 runs (16 to 28 atoms): 379 to 705 s each on 32 vCPUs (AMD EPYC).", "a search of a guest's sites and forms on the learned potential PET-MAD (192 atoms): 126 s on 16 vCPUs (AMD EPYC).", "r²SCAN runs of the wide cell without a guest, in VASP, 2 runs (192 atoms): 566 to 2,044 s each on 32 vCPUs (AMD EPYC).", "r²SCAN relaxation and single point of a guest at one site, in VASP, 6 runs (192 atoms): 3,378 to 14,717 s each on 32 vCPUs (AMD EPYC, Intel Xeon).", "HSE06 single points on r²SCAN's structures, in VASP, 3 runs (192 atoms): 3,806 to 3,993 s each on 32 vCPUs (AMD EPYC, Intel Xeon).", "PBEsol search for the perfect crystal's volume, in VASP (2 atoms): 11 s on 16 vCPUs (AMD EPYC).", "PBEsol single points on r²SCAN's structures, in VASP, 3 runs (192 atoms): 881 to 1,613 s each on 32 vCPUs (AMD EPYC)."]}